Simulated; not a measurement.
{"material": "Fm-3m ThGe(100) on I-42d ZnSnSb₂(100)", "family": "metals on semiconductors and insulators", "design": {"substrate": "ZnSnSb2", "film": "ThGe", "fit": 1}, "method": "One abrupt interface between two stoichiometric slabs in vacuum, at 0 K, with the film strained to the substrate. Indices are on the axes of each space group's standard setting. Each crystal was relaxed beforehand in r²SCAN+rVV10 in VASP. The learned potential PET-MAD ranked its faces and endings, and with D3 chose the arrangement, and but for magnetic metals and some other magnets set the film's thinning and inner displacements and each slab's far face, which DFT holds as they are. r²SCAN+rVV10 in our DFT code (PAW, 480 eV, dipole correction) relaxed up to 6 Å on each side of the interface, and the same atoms of each slab alone, for up to three pairs of endings. The values are those of the pair with the highest work of separation less the cost of its two cuts, which is the potential's less what the bare slabs gain in DFT. Band edges are those of the unstrained bulk crystals in HSE06, plus any spin–orbit shift from r²SCAN in VASP, lined up by the atoms' potentials in each slab's middle, and followed to the interface along any field there.", "check_against_measurements": {"summary": "The barriers were compared with published measurements on 249 pairs, whatever face was measured and with a pair's two barriers related by its measured gap, and were 0.45 eV off for electrons and 0.53 for holes (root mean square), with the largest misses on wide gaps. Their differences between two substrates under one metal beat predicting none, though for electrons only narrowly without the gaps of over 5 eV, but those between two metals on one substrate didn't: they were 0.44 eV off against 0.38, though 70% of those measured at 0.2 eV or more had the right sign. The works were compared with those of 62 pairs, mostly from liquid drops on ceramics or glass and then raised by 28% (the median by which the solid metals' calculated surface energies exceed their liquids' measured surface tensions), and were 0.76 J/m² too high on average, most of all on nitrides, SiC and diamond, and their differences were worse than predicting none (1.04 against 0.54 J/m²). The dipole is unchecked. Where two metals' barriers were calculated to differ by 0.65 eV or more, the measured difference was typically a third of that, so a ranking of metals is the calculation's, and may not hold in real contacts. The 25 electron barriers that were calculated at 0.6 eV or less, with 1.5 eV or more for holes, were 0.5 eV too low on average. About a fifth of the library was added after this comparison: most of its magnets, ordered alloys and semimetals, every crystal of over 24 atoms, and those with Pr, Nd or a noble gas. Eleven electron barriers with those metals, seven of them Cr's, were then 0.77 eV off, or 0.43 without Cr on BN, which was 2.2 eV too low. Three more were stopped unfinished.", "properties": {"electron barrier": {"bar": "missed, with an error in a change of substrate of 0.63 eV, against a bar of 0.40 and 1.31 for predicting no change", "least_change_taken_as_resolved": "0.65 eV"}, "hole barrier": {"bar": "missed, with an error in a change of substrate of 0.80 eV, against a bar of 0.40 and 1.71 for predicting no change", "least_change_taken_as_resolved": "0.8 eV"}}, "failed": {"a barrier's change between two metals on one substrate": "an error of 0.44 eV, against a bar of 0.40 and 0.38 for predicting no change", "work of separation": "an error in a change of 1.04 J/m², against a bar of 0.45 and 0.54 for predicting no change"}}, "warnings": ["Nothing tests how far the two crystals would react in time, or whether this interface could be grown. Other faces, endings or oxygen contents can give very different values."], "caution": "Some of these results are doubtful; see the notes after them.", "substrate": {"formula": "ZnSnSb2", "space_group": "I-42d", "lattice_lengths_A": [6.287, 6.287, 12.616], "face": "(100)", "cells_in_the_ending": 1, "outer_planes_before_relaxing": "Sb₂, Zn₂Sn₂ at 1.7 Å (the cut goes through a plane of Sb₃, and leaves it partly filled, with Sb₂)", "on_the_relaxed_bare_face": "each element's outermost atom lies at a depth of 0.0 Å for Sb, 1.7 Å for Sn and 1.8 Å for Zn", "hse06_gap_eV": 0.36, "r2scan_rvv10_gap_without_spin_orbit_coupling_eV": 0.23, "spin_orbit_coupling_included": true, "bare_ionisation_energy_eV": 4.48, "bare_electron_affinity_eV": 4.12}, "film": {"formula": "ThGe", "space_group": "Fm-3m", "lattice_lengths_A": [6.074, 6.074, 6.074], "face": "(100)", "cells_in_the_ending": 1, "outer_planes_before_relaxing": "ThGe, ThGe at 3.0 Å", "on_the_relaxed_bare_face": "each element's outermost atom lies at a depth of 0.0 Å for Ge and 0.1 Å for Th", "note": "The lattice lengths are the unstrained crystal's, and the bare levels the strained film's.", "bare_work_function_eV": 3.97}, "fit": "4 cells of ThGe(100) on 1 of ZnSnSb₂(100), with [001] along [010], in 79.3 Å² and 88 atoms; the film is strained by +3.9% and +3.5% in the plane and −0.7% along its normal", "values": {"electron_barrier_eV": 0.21, "hole_barrier_eV": 0.15, "work_of_separation_J_per_m2": 1.09, "shortest_distance_across_A": 2.47, "interface_dipole_eV": -0.35}, "standard_errors": {"electron_barrier_eV": 0.2, "hole_barrier_eV": 0.2, "interface_dipole_eV": 0.2}, "definitions": {"electron_barrier_eV": "The substrate's conduction edge less the Fermi level.", "hole_barrier_eV": "The Fermi level less the substrate's valence edge.", "work_of_separation_J_per_m2": "The energy to part the interface into two relaxed slabs, with the film still strained.", "shortest_distance_across_A": "The shortest distance between an atom of the substrate and one of the film.", "interface_dipole_eV": "How far joining raises the film's levels against the substrate's, from where a common vacuum level puts them.", "standard_errors": "Rough allowances for tied endings, a field in a slab, charge in r²SCAN's bands or a semimetal's gap on the k-mesh. They aren't statistical, and leave out the method's own error."}, "search": ["the learned potential PET-MAD, with D3's dispersion, relaxed 32 placings, and has a work of separation of 1.07 J/m² for this one", "ZnSnSb₂ ends, before relaxing and in one cell of its face, in Sb₂, Zn₂Sn₂ at 1.7 Å (the cut goes through a plane of Sb₃, and leaves it partly filled, with Sb₂)", "ThGe ends, before relaxing and in one cell of its face, in ThGe, ThGe at 3.0 Å"], "other_endings": [], "bonding": "shortest distance across 2.47 Å (Ge–Zn, the film's atom first); contacts within 1.17 times their covalent radii and 0.7 Å of both atoms' shortest: Ge–Zn 2.5 per nm² at 2.47–2.48 Å, Ge–Sb 2.5 per nm² at 2.64–2.75 Å, Th–Sb 5.0 per nm² at 3.16–3.24 Å, Th–Sn 1.3 per nm² at 3.44 Å", "structure": {"cell_A": [[6.287, 0.0, 0.0], [0.0, 12.616, 0.0], [0.0, 0.0, 46.08]], "symbols": "Sb Sb Zn Zn Sn Sn Sb Sb Sb Sb Zn Zn Sn Sn Sb Sb Sb Sb Zn Zn Sn Sn Sb Sb Sb Sb Zn Zn Sn Sn Sb Sb Sb Sb Zn Zn Sn Sn Sb Sb Sb Sb Zn Zn Sn Sn Sb Sb Sb Sb Zn Zn Sn Sn Sb Sb Th Ge Th Ge Th Ge Th Ge Th Ge Th Ge Th Ge Th Ge Th Ge Th Ge Th Ge Th Ge Th Ge Th Ge Th Ge Th Ge", "substrate_atoms": 56, "positions_from_the_learned_potential_A": [[5.5, 4.49, 6.85], [1.2, 2.34, 6.81], [2.34, 8.56, 8.94], [0.42, 0.64, 8.64], [3.28, 3.42, 8.48], [0.52, 6.52, 8.55], [1.5, 11.02, 9.72], [4.62, 7.72, 9.98], [4.75, 1.57, 10.06], [1.66, 4.73, 10.4], [6.25, 3.11, 11.6], [3.2, 6.33, 11.68], [6.22, 9.46, 11.55], [3.09, 12.53, 11.59], [4.72, 4.73, 13.01], [1.4, 1.58, 13.18], [1.74, 7.88, 13.18], [4.72, 11.04, 13.35], [3.14, 9.46, 14.75], [0.0, 0.0, 14.75], [3.14, 3.15, 14.75], [0.0, 6.31, 14.75], [1.57, 11.04, 16.16], [4.55, 7.88, 16.33], [4.88, 1.58, 16.33], [1.57, 4.73, 16.49], [0.0, 3.15, 17.9], [3.14, 6.31, 17.9], [0.0, 9.46, 17.9], [3.14, 0.0, 17.9], [4.72, 4.73, 19.3], [1.4, 1.58, 19.47], [1.74, 7.88, 19.47], [4.72, 11.04, 19.64], [3.14, 9.46, 21.04], [0.0, 0.0, 21.04], [3.14, 3.15, 21.04], [0.0, 6.31, 21.04], [1.57, 11.04, 22.44], [4.55, 7.88, 22.61], [4.88, 1.58, 22.61], [1.57, 4.73, 22.78], [0.07, 3.06, 24.12], [3.03, 6.42, 24.17], [0.08, 9.44, 24.23], [3.26, 12.46, 24.22], [4.85, 4.89, 25.2], [1.27, 1.25, 25.65], [1.7, 7.89, 25.99], [4.82, 10.89, 26.15], [3.51, 9.05, 27.65], [0.26, 12.32, 27.67], [3.09, 3.18, 26.48], [5.7, 6.64, 27.33], [4.87, 1.87, 28.15], [1.74, 5.01, 28.13], [3.87, 9.22, 39.11], [0.73, 9.23, 39.27], [0.73, 9.22, 36.21], [3.87, 9.23, 36.21], [3.85, 9.23, 33.19], [0.71, 9.24, 33.15], [0.69, 9.29, 30.22], [3.8, 9.26, 30.1], [3.87, 2.91, 39.11], [0.73, 2.92, 39.27], [0.73, 2.91, 36.21], [3.87, 2.92, 36.21], [3.88, 2.91, 33.27], [0.74, 2.92, 33.22], [0.73, 2.89, 30.3], [3.9, 2.98, 30.34], [0.72, 12.38, 39.11], [3.87, 12.38, 39.27], [3.87, 12.38, 36.21], [0.72, 12.38, 36.21], [0.72, 12.37, 33.2], [3.87, 12.38, 33.19], [3.87, 12.32, 30.26], [0.77, 12.34, 30.1], [0.72, 6.07, 39.11], [3.87, 6.07, 39.27], [3.87, 6.07, 36.21], [0.72, 6.07, 36.21], [0.73, 6.07, 33.26], [3.87, 6.08, 33.2], [3.84, 6.2, 30.24], [0.66, 6.23, 30.33]], "relaxed_positions_A": [[5.5, 4.49, 6.85], [1.2, 2.34, 6.81], [2.34, 8.56, 8.94], [0.42, 0.64, 8.64], [3.28, 3.42, 8.48], [0.52, 6.52, 8.55], [1.5, 11.02, 9.72], [4.62, 7.72, 9.98], [4.75, 1.57, 10.06], [1.66, 4.73, 10.4], [6.25, 3.11, 11.6], [3.2, 6.33, 11.68], [6.22, 9.46, 11.55], [3.09, 12.53, 11.59], [4.72, 4.73, 13.01], [1.4, 1.58, 13.18], [1.74, 7.88, 13.18], [4.72, 11.04, 13.35], [3.14, 9.46, 14.75], [0.0, 0.0, 14.75], [3.14, 3.15, 14.75], [0.0, 6.31, 14.75], [1.57, 11.04, 16.16], [4.55, 7.88, 16.33], [4.88, 1.58, 16.33], [1.57, 4.73, 16.49], [0.0, 3.15, 17.9], [3.14, 6.31, 17.9], [0.0, 9.46, 17.9], [3.14, 0.0, 17.9], [4.72, 4.73, 19.3], [1.4, 1.58, 19.47], [1.74, 7.88, 19.47], [4.72, 11.04, 19.64], [3.14, 9.46, 21.04], [0.0, 0.0, 21.04], [3.14, 3.15, 21.04], [0.0, 6.31, 21.04], [1.57, 11.04, 22.44], [4.55, 7.88, 22.61], [4.88, 1.58, 22.61], [1.57, 4.73, 22.78], [0.08, 3.05, 24.14], [3.0, 6.45, 24.18], [0.05, 9.46, 24.23], [3.24, 12.49, 24.22], [4.85, 4.91, 25.17], [1.23, 1.22, 25.69], [1.63, 7.9, 26.0], [4.76, 10.9, 26.15], [3.39, 9.13, 27.69], [0.2, 12.32, 27.73], [3.07, 3.17, 26.43], [5.72, 6.57, 27.38], [4.9, 1.97, 28.11], [1.84, 5.07, 28.11], [3.88, 9.19, 39.08], [0.74, 9.2, 39.25], [0.74, 9.19, 36.18], [3.88, 9.2, 36.18], [3.88, 9.21, 33.17], [0.73, 9.21, 33.13], [0.74, 9.26, 30.18], [3.83, 9.26, 30.11], [3.88, 2.88, 39.08], [0.74, 2.89, 39.25], [0.74, 2.88, 36.18], [3.88, 2.89, 36.18], [3.89, 2.88, 33.23], [0.74, 2.89, 33.22], [0.75, 2.92, 30.28], [3.9, 2.93, 30.35], [0.74, 12.35, 39.08], [3.89, 12.35, 39.25], [3.88, 12.35, 36.18], [0.74, 12.35, 36.18], [0.72, 12.34, 33.16], [3.87, 12.35, 33.17], [3.88, 12.36, 30.23], [0.79, 12.32, 30.14], [0.74, 6.04, 39.08], [3.89, 6.04, 39.25], [3.88, 6.04, 36.18], [0.74, 6.04, 36.18], [0.77, 6.04, 33.23], [3.9, 6.06, 33.21], [3.89, 6.16, 30.26], [0.7, 6.2, 30.35]], "largest_force_eV_per_A": 0.031}, "notes_on_the_results": {"known_limit": "Against measurements of liquid metals on crystals with a gap, this method's works of separation did worse than predicting no change. They are those of ideal, clean faces, and can be many times the measured ones, above all on diamond, SiC and nitrides. Our DFT code often warns that a k-mesh, which is shifted off Γ, lacks the crystal's symmetry. For 107 bulk crystals with that warning, the HSE06 gaps were within 0.1 eV of VASP's. Its effect on the slabs is untested. ", "warnings": ["ZnSnSb₂'s bare levels, and so the dipole, are those of its partly filled plane, and may be far from a real surface's. So may the line-up, where the crystals hardly bond.", "r²SCAN all but closes ZnSnSb₂'s gap, so its edges are less sure.", "The Fermi level has reached r²SCAN's own conduction band, whose carriers hold it back, so the barriers are less sure. The edges are read just behind the relaxed atoms.", "Alone, the slab of ZnSnSb₂ has rearranged, moving an atom of Zn by 1.3 Å. Its bare levels are that slab's, and the work is measured against it."]}, "run_times": ["structure search with the learned potential PET-MAD and D3 (88 atoms): 220 s on 16 vCPUs (AMD EPYC).", "r²SCAN+rVV10 potentials and edges of a bulk crystal in our DFT code (8 atoms): 10 s on 16 vCPUs (AMD EPYC).", "HSE06 band edges of a bulk crystal in our DFT code (8 atoms): 34 s on 16 vCPUs (Intel Xeon).", "r²SCAN+rVV10 relaxation of a slab in our DFT code, 3 runs (32 to 88 atoms): 26 to 399 s each on 16 vCPUs (AMD EPYC).", "r²SCAN+rVV10 single point of a slab in our DFT code, 3 runs (32 to 88 atoms): 29 to 357 s each on 16 vCPUs (AMD EPYC)."]}